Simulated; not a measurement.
{"formula": "La3Pd2Cu", "space_group": "P2_1/m", "property": "Bader charges", "method": {"name": "r²SCAN, with Bader's analysis of the density", "program": "our DFT code", "known_error": "In our tests on over 100 crystals, our DFT code's and VASP's mean charges of an element differed by 0.01 e in the median, and by about 0.3 e at most, in perchlorates, where our DFT code's match a calculation with all the electrons."}, "notes": ["Sites are numbered by element in the order of the structure's list, and are given only where an element's atoms differ by 0.05 e or more.", "A Bader charge is not an oxidation state: in a salt it's usually smaller, and in an alloy it also counts how the atoms share the space.", "Our own script averages the atoms' charges, and gives any maximum of the density on a bond between two like atoms of a non-metal or metalloid to those atoms.", "Electrons between the atoms, as in an electride, count as an atom's unless the density has a maximum there."], "caution": "The crystal's structure or ground state is in some doubt; see the notes after the results.", "structure": {"cell": {"a": 5.785, "b": 4.684, "c": 11.374, "beta": 97.48}, "sites": [["La", "2e", 0.0836, 0.25, 0.2901], ["La", "2e", 0.2429, 0.25, 0.9544], ["La", "2e", 0.3847, 0.25, 0.6211], ["Pd", "2e", 0.5512, 0.25, 0.1887], ["Pd", "2e", 0.8521, 0.25, 0.5325], ["Cu", "2e", 0.708, 0.25, 0.8563]], "relaxed_in": "r²SCAN", "starting_structure": "a guess, made by putting other elements into another crystal's structure, and relaxing or resizing it with learned potentials"}, "values": {"mean_charges_e": {"La": 1.29, "Pd": -1.44, "Cu": -0.98}, "charges_of_unlike_sites_e": {"La1": 1.29, "La2": 1.24, "La3": 1.34}, "mean_basin_volumes_Å3": {"La": 24.6, "Pd": 27.9, "Cu": 23.2}}, "ground_state": {"method": "r²SCAN", "program": "our DFT code", "energy_above_hull_meV_per_atom": 8, "magnetic_order": "ferromagnetic", "kind_of_order_is_decided_in_this_method": false}, "notes_on_the_results": {"notes": ["The remaining notes are on the crystal's structure and ground state.", "Learned potentials relaxed some other structures of this formula and put them higher, and DFT didn't calculate them, so one may still be lower.", "The magnetic order is undecided, since the lowest states are too close to rank with confidence. DFT often gives a metal weak moments that the real one lacks, so this one's may not be real."]}, "run_times": {"this_property": ["Our DFT code, r²SCAN single point with Bader charges (12 atoms, 288 k-points, spin-polarised): 2.4 min on 16 vCPUs (AMD EPYC)."]}}